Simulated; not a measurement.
{"material": "Pnma YCuS₂(100) on P2₁/c ZrO₂(111)", "family": "junctions of semiconductors and insulators", "design": {"substrate": "ZrO2", "film": "YCuS2", "fit": 1}, "method": "One abrupt interface between two stoichiometric slabs in vacuum, at 0 K, with the film strained to the substrate. Indices are on the axes of each space group's standard setting. Each crystal was relaxed beforehand in r²SCAN+rVV10 in VASP. The learned potential PET-MAD ranked its faces and endings, and with D3 chose the arrangement, and but for magnetic metals and some other magnets set the film's thinning and inner displacements and each slab's far face, which DFT holds as they are. r²SCAN+rVV10 in our DFT code (PAW, 480 eV, dipole correction) relaxed up to 6 Å on each side of the interface, and the same atoms of each slab alone, for up to three pairs of endings. The values are those of the pair with the highest work of separation less the cost of its two cuts, which is the potential's less what the bare slabs gain in DFT. Band edges are those of the unstrained bulk crystals in HSE06, plus any spin–orbit shift from r²SCAN in VASP, lined up by the atoms' potentials in each slab's middle, and followed to the interface along any field there.", "check_against_measurements": {"summary": "The valence offsets were compared with published measurements on 103 pairs, whatever face was measured, and the conduction offsets on 40, many of them derived from measured gaps. They were 0.91 and 0.93 eV off (root mean square). Half of the valence offsets were within 0.38 eV, but 19 missed by over 1 eV, and the worst by 3.9 eV. Sorted afterwards, those with a face that is said to be made neutral by a partly filled plane, or with a warning of a field, did no better than predicting no change, and those with a gap of over 6 eV were about 1.2 eV off. The work and the dipole are unchecked. About a fifth of the library was added after this comparison: most of its magnets, ordered alloys and semimetals, every crystal of over 24 atoms, and those with Pr, Nd or a noble gas.", "properties": {"valence offset": {"bar": "missed, with a mean error in a change of 0.92 eV, against a bar of 0.35 and 1.76 for predicting no change", "least_change_taken_as_resolved": "0.95 eV"}, "conduction offset": {"bar": "missed, with a mean error in a change of 0.70 eV, against a bar of 0.35 and 1.42 for predicting no change", "least_change_taken_as_resolved": "0.95 eV"}}}, "warnings": ["Nothing tests how far the two crystals would react in time, or whether this interface could be grown. Other faces, endings or oxygen contents can give very different values."], "substrate": {"formula": "ZrO2", "space_group": "P2_1/c", "lattice_lengths_A": [5.141, 5.22, 5.318], "face": "(111)", "cells_in_the_ending": 1, "outer_planes_before_relaxing": "O₂, O₂ at 0.6 Å, Zr₃ at 1.1 Å, Zr at 1.4 Å", "on_the_relaxed_bare_face": "each element's outermost atom lies at a depth of 0.0 Å for O and 0.9 Å for Zr", "hse06_gap_eV": 5.2, "r2scan_rvv10_gap_without_spin_orbit_coupling_eV": 4.13, "spin_orbit_coupling_included": true, "bare_ionisation_energy_eV": 7.92, "bare_electron_affinity_eV": 2.71}, "film": {"formula": "YCuS2", "space_group": "Pnma", "lattice_lengths_A": [13.398, 3.93, 6.229], "face": "(100)", "cells_in_the_ending": 1, "outer_planes_before_relaxing": "S, Y at 0.9 Å, CuS at 2.2 Å", "on_the_relaxed_bare_face": "each element's outermost atom lies at a depth of 0.0 Å for S, 1.0 Å for Y and 2.1 Å for Cu", "note": "The lattice lengths are the unstrained crystal's, and the bare levels the strained film's.", "hse06_gap_eV": 2.65, "r2scan_rvv10_gap_without_spin_orbit_coupling_eV": 1.89, "spin_orbit_coupling_included": true, "bare_ionisation_energy_eV": 6.21, "bare_electron_affinity_eV": 3.56}, "fit": "2 cells of YCuS₂(100) on 1 of ZrO₂(111), with [01-1] along [1-10], in 49.6 Å² and 132 atoms; the film is strained by +1.9% and −0.6% in the plane and −0.4% along its normal", "values": {"valence_offset_eV": 2.45, "conduction_offset_eV": -0.1, "work_of_separation_J_per_m2": 1.03, "shortest_distance_across_A": 2.25, "interface_dipole_eV": 0.75, "alignment": "between types I and II, as the two conduction edges are nearly level"}, "standard_errors": {}, "definitions": {"valence_offset_eV": "The film's valence edge less the substrate's.", "conduction_offset_eV": "The film's conduction edge less the substrate's.", "work_of_separation_J_per_m2": "The energy to part the interface into two relaxed slabs, with the film still strained.", "shortest_distance_across_A": "The shortest distance between an atom of the substrate and one of the film.", "interface_dipole_eV": "How far joining raises the film's levels against the substrate's, from where a common vacuum level puts them."}, "search": ["the learned potential PET-MAD, with D3's dispersion, relaxed 32 placings, and has a work of separation of 1.09 J/m² for this one", "ZrO₂ ends, before relaxing and in one cell of its face, in O₂, O₂ at 0.6 Å, Zr₃ at 1.1 Å, Zr at 1.4 Å", "YCuS₂ ends, before relaxing and in one cell of its face, in S, Y at 0.9 Å, CuS at 2.2 Å"], "other_endings": [], "bonding": "shortest distance across 2.25 Å (Y–O, the film's atom first); contacts within 1.17 times their covalent radii and 0.7 Å of both atoms' shortest: Y–O 4.0 per nm² at 2.25–2.27 Å, S–Zr 4.0 per nm² at 2.61–2.62 Å", "structure": {"cell_A": [[7.327, 0.0, 0.0], [-3.116, 6.769, 0.0], [0.0, 0.0, 53.76]], "symbols": "O O O O Zr Zr Zr Zr O O O O O O O O Zr Zr Zr Zr O O O O O O O O Zr Zr Zr Zr O O O O O O O O Zr Zr Zr Zr O O O O O O O O Zr Zr Zr Zr O O O O O O O O Zr Zr Zr Zr O O O O O O O O Zr Zr Zr Zr O O O O S Y Cu S S Cu Y S S Y Cu S S Cu Y S S Y Cu S S Cu Y S S Y Cu S S Cu Y S S Y Cu S S Cu Y S S Y Cu S S Cu Y S", "substrate_atoms": 84, "positions_from_the_learned_potential_A": [[6.12, 1.42, 7.25], [3.18, 2.11, 7.51], [-2.03, 6.33, 7.56], [1.49, 5.47, 7.76], [3.32, 6.47, 8.2], [2.84, 0.13, 8.26], [5.08, 2.65, 8.44], [1.76, 3.42, 8.52], [3.68, 4.3, 8.86], [-0.31, 3.42, 8.9], [4.78, 0.87, 9.37], [1.82, 1.55, 9.51], [-0.54, 5.91, 10.04], [3.84, 6.56, 10.24], [1.68, 4.11, 10.47], [5.11, 3.12, 10.66], [-0.35, 4.11, 10.98], [3.6, 4.58, 11.1], [1.52, 0.55, 11.27], [5.43, 1.0, 11.38], [-0.0, 2.0, 11.71], [3.43, 0.97, 11.9], [-1.9, 5.33, 12.11], [2.57, 6.01, 12.37], [3.11, 3.56, 12.83], [0.25, 4.26, 13.09], [5.36, 1.88, 13.32], [1.46, 0.83, 13.5], [3.37, 1.81, 13.87], [-0.05, 2.28, 13.94], [2.12, 5.0, 14.1], [-1.3, 5.48, 14.18], [0.6, 6.45, 14.55], [4.04, 5.4, 14.72], [1.82, 3.02, 14.96], [-1.04, 3.73, 15.22], [-0.5, 1.24, 15.67], [3.97, 1.95, 15.93], [-1.36, 6.34, 16.16], [2.07, 5.28, 16.34], [3.97, 6.26, 16.71], [0.55, 6.74, 16.78], [5.84, 2.68, 16.94], [2.42, 3.16, 17.02], [4.32, 4.14, 17.39], [0.43, 3.08, 17.56], [5.54, 0.71, 17.8], [2.67, 1.41, 18.06], [0.11, 5.7, 18.51], [-2.76, 6.4, 18.77], [2.35, 4.03, 19.0], [5.78, 2.97, 19.18], [0.37, 3.95, 19.55], [4.27, 4.43, 19.62], [2.23, 0.37, 19.78], [6.14, 0.85, 19.86], [0.72, 1.83, 20.23], [4.15, 0.77, 20.4], [-1.19, 5.16, 20.64], [3.28, 5.87, 20.9], [3.82, 3.39, 21.36], [0.95, 4.08, 21.63], [6.09, 1.7, 21.85], [2.17, 0.65, 22.03], [4.1, 1.62, 22.36], [0.65, 2.1, 22.48], [2.78, 4.84, 22.6], [-0.58, 5.3, 22.7], [1.26, 6.3, 23.04], [4.71, 5.31, 23.2], [2.57, 2.83, 23.46], [-0.32, 3.56, 23.78], [0.3, 1.13, 24.26], [4.79, 1.72, 24.43], [-0.64, 6.09, 24.78], [2.68, 5.14, 24.83], [-2.68, 5.99, 25.14], [1.19, 6.69, 25.39], [-0.68, 2.51, 25.53], [3.17, 2.99, 25.42], [4.92, 4.02, 25.79], [1.19, 3.0, 26.29], [6.5, 0.36, 26.4], [3.38, 1.37, 26.49], [4.44, 5.96, 46.51], [0.19, 1.56, 45.44], [-2.14, 5.45, 44.42], [-0.19, 4.16, 44.3], [3.48, 4.2, 43.2], [5.41, 2.89, 43.19], [3.21, 6.72, 41.98], [6.11, 2.44, 41.06], [4.56, 5.82, 39.83], [4.78, 3.33, 38.89], [3.82, 6.32, 37.72], [-0.23, 4.23, 37.61], [3.45, 4.18, 36.6], [-0.6, 2.08, 36.49], [-1.57, 5.08, 35.31], [5.98, 2.59, 34.38], [4.43, 5.98, 33.15], [-0.0, 1.7, 32.21], [-2.13, 5.5, 31.07], [-0.17, 4.19, 30.99], [3.38, 4.28, 29.9], [5.29, 3.02, 30.19], [6.19, 0.11, 28.6], [6.01, 2.68, 28.08], [2.34, 2.58, 46.51], [2.29, 4.94, 45.44], [3.08, 2.06, 44.42], [5.03, 0.78, 44.3], [1.38, 0.82, 43.2], [0.19, 6.28, 43.19], [1.11, 3.34, 41.98], [0.89, 5.82, 41.06], [2.45, 2.43, 39.83], [-0.44, 6.71, 38.89], [1.71, 2.93, 37.72], [4.99, 0.84, 37.61], [1.34, 0.79, 36.6], [1.5, 5.47, 36.49], [3.65, 1.7, 35.31], [0.76, 5.97, 34.38], [2.32, 2.59, 33.15], [2.1, 5.08, 32.21], [2.99, 2.1, 31.03], [4.96, 0.81, 31.0], [1.3, 0.8, 29.89], [0.15, 6.34, 29.88], [1.2, 3.19, 28.5], [0.85, 5.7, 27.81]], "relaxed_positions_A": [[6.12, 1.42, 7.25], [3.18, 2.11, 7.51], [-2.03, 6.33, 7.56], [1.49, 5.47, 7.76], [3.32, 6.47, 8.2], [2.84, 0.13, 8.26], [5.08, 2.65, 8.44], [1.76, 3.42, 8.52], [3.68, 4.3, 8.86], [-0.31, 3.42, 8.9], [4.78, 0.87, 9.37], [1.82, 1.55, 9.51], [-0.54, 5.91, 10.04], [3.84, 6.56, 10.24], [1.68, 4.11, 10.47], [5.11, 3.12, 10.66], [-0.35, 4.11, 10.98], [3.6, 4.58, 11.1], [1.52, 0.55, 11.27], [5.43, 1.0, 11.38], [-0.0, 2.0, 11.71], [3.43, 0.97, 11.9], [-1.9, 5.33, 12.11], [2.57, 6.01, 12.37], [3.11, 3.56, 12.83], [0.25, 4.26, 13.09], [5.36, 1.88, 13.32], [1.46, 0.83, 13.5], [3.37, 1.81, 13.87], [-0.05, 2.28, 13.94], [2.12, 5.0, 14.1], [-1.3, 5.48, 14.18], [0.6, 6.45, 14.55], [4.04, 5.4, 14.72], [1.82, 3.02, 14.96], [-1.04, 3.73, 15.22], [-0.5, 1.24, 15.67], [3.97, 1.95, 15.93], [-1.36, 6.34, 16.16], [2.07, 5.28, 16.34], [3.97, 6.26, 16.71], [0.55, 6.74, 16.78], [5.84, 2.68, 16.94], [2.42, 3.16, 17.02], [4.32, 4.14, 17.39], [0.43, 3.08, 17.56], [5.54, 0.71, 17.8], [2.67, 1.41, 18.06], [0.11, 5.7, 18.51], [-2.76, 6.4, 18.77], [2.35, 4.03, 19.0], [5.78, 2.97, 19.18], [0.37, 3.95, 19.55], [4.27, 4.43, 19.62], [2.23, 0.37, 19.78], [6.14, 0.85, 19.86], [0.72, 1.83, 20.23], [4.15, 0.77, 20.4], [-1.19, 5.16, 20.64], [3.28, 5.87, 20.9], [3.83, 3.39, 21.35], [0.95, 4.08, 21.62], [6.08, 1.71, 21.84], [2.17, 0.66, 22.02], [4.09, 1.62, 22.38], [0.65, 2.1, 22.49], [2.78, 4.84, 22.6], [-0.58, 5.3, 22.71], [1.26, 6.3, 23.03], [4.71, 5.32, 23.19], [2.57, 2.83, 23.46], [-0.32, 3.57, 23.78], [0.3, 1.13, 24.25], [4.77, 1.73, 24.43], [-0.64, 6.09, 24.77], [2.68, 5.14, 24.82], [-2.69, 5.99, 25.14], [1.18, 6.68, 25.42], [-0.68, 2.51, 25.55], [3.17, 2.99, 25.43], [4.92, 4.03, 25.78], [1.19, 3.0, 26.28], [6.49, 0.36, 26.39], [3.38, 1.38, 26.49], [4.49, 5.93, 46.5], [0.23, 1.53, 45.44], [-2.1, 5.42, 44.42], [-0.14, 4.13, 44.29], [3.53, 4.17, 43.19], [5.46, 2.87, 43.18], [3.26, 6.7, 41.97], [6.16, 2.41, 41.05], [4.6, 5.79, 39.82], [4.83, 3.3, 38.89], [3.86, 6.29, 37.71], [-0.18, 4.2, 37.6], [3.49, 4.15, 36.59], [-0.56, 2.06, 36.48], [-1.52, 5.05, 35.31], [6.03, 2.56, 34.38], [4.47, 5.95, 33.15], [0.04, 1.67, 32.22], [-2.11, 5.48, 31.05], [-0.15, 4.18, 30.98], [3.4, 4.28, 29.86], [5.29, 3.02, 30.24], [6.2, 0.1, 28.62], [5.99, 2.68, 28.08], [2.38, 2.55, 46.5], [2.34, 4.92, 45.44], [3.12, 2.03, 44.42], [5.08, 0.75, 44.29], [1.42, 0.79, 43.19], [0.24, 6.25, 43.18], [1.16, 3.31, 41.97], [0.94, 5.79, 41.05], [2.5, 2.41, 39.82], [-0.39, 6.68, 38.89], [1.76, 2.9, 37.71], [5.04, 0.81, 37.6], [1.39, 0.76, 36.59], [1.55, 5.44, 36.48], [3.7, 1.67, 35.31], [0.81, 5.95, 34.38], [2.37, 2.56, 33.15], [2.14, 5.05, 32.22], [3.02, 2.06, 31.03], [4.99, 0.81, 31.01], [1.32, 0.78, 29.86], [0.17, 6.31, 29.92], [1.18, 3.2, 28.52], [0.84, 5.71, 27.81]], "largest_force_eV_per_A": 0.012}, "run_times": ["structure search with the learned potential PET-MAD and D3 (132 atoms): 280 s on 16 vCPUs (AMD EPYC).", "r²SCAN+rVV10 potentials and edges of a bulk crystal in our DFT code, 2 runs (12 to 16 atoms): 5 to 6 s each on 16 vCPUs (AMD EPYC).", "HSE06 band edges of a bulk crystal in our DFT code, 2 runs (12 to 16 atoms): 7 to 10 s each on 16 vCPUs (AMD EPYC).", "r²SCAN+rVV10 relaxation of a slab in our DFT code, 3 runs (48 to 132 atoms): 67 to 947 s each on 16 vCPUs (AMD EPYC).", "r²SCAN+rVV10 single point of a slab in our DFT code, 3 runs (48 to 132 atoms): 55 to 418 s each on 16 vCPUs (AMD EPYC, Intel Xeon)."]}